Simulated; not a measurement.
{"formula": "La10Al4Ge11", "space_group": "C2/m", "property": "Bader charges", "method": {"name": "r²SCAN, with Bader's analysis of the density", "program": "our DFT code", "known_error": "In our tests on over 100 crystals, our DFT code's and VASP's mean charges of an element differed by 0.01 e in the median, and by about 0.3 e at most, in perchlorates, where our DFT code's match a calculation with all the electrons."}, "notes": ["Sites are numbered by element in the order of the structure's list, and are given only where an element's atoms differ by 0.05 e or more.", "A Bader charge is not an oxidation state: in a salt it's usually smaller, and in an alloy it also counts how the atoms share the space.", "Our own script averages the atoms' charges, and gives any maximum of the density on a bond between two like atoms of a non-metal or metalloid to those atoms.", "Electrons between the atoms, as in an electride, count as an atom's unless the density has a maximum there."], "caution": "The crystal's structure or ground state is in some doubt; see the notes after the results.", "values": {"mean_charges_e": {"La": 1.34, "Al": 0.4, "Ge": -1.36}, "charges_of_unlike_sites_e": {"La1": 1.34, "La2": 1.32, "La3": 1.31, "La4": 1.4, "La5": 1.32, "Ge1": -0.71, "Ge2": -1.5, "Ge3": -1.49, "Ge4": -1.51, "Ge5": -1.12, "Ge6": -1.52}, "mean_basin_volumes_Å3": {"La": 24.0, "Al": 19.3, "Ge": 27.4}}, "structure": {"cell": {"a": 11.198, "b": 4.294, "c": 26.262, "beta": 101.67}, "sites": [["La", "4i", 0.0923, 0, 0.1431], ["La", "4i", 0.1264, 0, 0.4584], ["La", "4i", 0.263, 0, 0.7407], ["La", "4i", 0.3479, 0, 0.0562], ["La", "4i", 0.4824, 0, 0.3423], ["Al", "4i", 0.1943, 0, 0.6], ["Al", "4i", 0.4116, 0, 0.2021], ["Ge", "2a", 0, 0, 0], ["Ge", "4i", 0.0237, 0, 0.2563], ["Ge", "4i", 0.1909, 0, 0.8537], ["Ge", "4i", 0.1973, 0, 0.3459], ["Ge", "4i", 0.3632, 0, 0.9384], ["Ge", "4i", 0.411, 0, 0.455]], "relaxed_in": "r²SCAN", "starting_structure": "a guess, made by putting other elements into another crystal's structure, and relaxing or resizing it with learned potentials"}, "ground_state": {"method": "r²SCAN", "program": "our DFT code", "energy_above_hull_meV_per_atom": 72, "magnetic_order": "ferromagnetic", "kind_of_order_is_decided_in_this_method": false}, "notes_on_the_results": {"notes": ["The remaining notes are on the crystal's structure and ground state.", "DFT often gives a metal weak moments that the real one lacks, so this one's may not be real."]}, "run_times": {"this_property": ["Our DFT code, r²SCAN single point with Bader charges (25 atoms, 192 k-points, spin-polarised): 5.2 min on 16 vCPUs (Intel Xeon)."]}}